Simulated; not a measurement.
{"formula": "Fr4HfS4", "space_group": "I-42m", "property": "band gap", "method": {"name": "HSE06, without phonons or spin–orbit coupling, but for the values that name the coupling", "program": "dft", "known_error": "In our tests on 150 semiconductors to which it gave 1 to 4 eV, HSE06 missed the measured gap by 0.3 eV on average, and was up to about 1 eV too narrow in ionic ones."}, "notes": ["The change that spin–orbit coupling makes to the gap is from HSE06 made self-consistent with it.", "In our tests on 16 gaps under 4 eV, HSE06 with the coupling was 0.2 eV narrower than measured on average, and it can be 1 eV narrower in an ionic crystal.", "The remaining notes are on the crystal's structure and ground state.", "Nearly all the compounds of Fr from which the hull is built are copies of like elements' compounds, so a missing competing phase is likelier than usual."], "structure": {"cell": {"a": 7.125, "c": 14.079}, "sites": [["Fr", "8i", 0.194, 0.194, 0.3536], ["Hf", "2a", 0, 0, 0], ["S", "8i", 0.1926, 0.1926, 0.0995]], "relaxed_in": "r²SCAN+rVV10", "starting_structure": "a guess, made by putting other elements into another crystal's structure, with its cell estimated from like compounds, by learned potentials and a fit to DFT's volumes"}, "values": {"band_gap_eV": 3.59, "gap_type": "direct", "valence_top_at": "Γ", "conduction_bottom_at": "Γ", "least_direct_gap_eV": 3.59, "band_gap_with_spin_orbit_eV": 3.53, "gap_type_with_spin_orbit": "indirect", "least_direct_gap_with_spin_orbit_eV": 3.58}, "ground_state": {"method": "r²SCAN+rVV10", "program": "dft", "energy_above_hull_meV_per_atom": 8, "band_gap_eV": 3.08, "band_gap_with_spin_orbit_eV": 3.04, "magnetic_order": "none"}, "run_times": {"this_property": ["HSE06 single point with band energies (9 atoms, 16 k-points, bands at 2 k-points): 27 s on 16 vCPUs (Intel Xeon).", "HSE06 single point (9 atoms, 16 k-points): 10 s on 16 vCPUs (Intel Xeon).", "HSE06+SOC single point (9 atoms, 16 k-points): 3.6 min on 32 vCPUs (Intel Xeon).", "Together these used 2.1 vCPU-hours."]}}